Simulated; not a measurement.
{"property": "local vibrational modes of a defect", "host": "SiGe, ordered as zinc blende (the real alloy is random)", "formula": "SiGe", "defect": "S on a site of Si", "symbol": "S_Si", "charge": "0", "space_group_of_the_host": "F-43m", "series": ["Local modes of an atom on a site of Si in SiGe, ordered as zinc blende (the real alloy is random)", "Local modes of S_Si in SiGe, ordered as zinc blende (the real alloy is random), by charge", "Local modes of S_Si(0) across hosts"], "method": "Every value is calculated by DFT, and not measured, in the plane-wave PAW program VASP 6.6.1, and is in the meta-GGA r²SCAN unless it's under another method's name. The cell has 64 sites, on the lattice of r²SCAN in our DFT code, with a shifted 2×2×2 k-mesh, a cutoff of 500 eV and the PAW files Ge_d, S_GW and Si. Each run began with a rough one in PBEsol. The form and spin that it starts from were the lowest at this charge in HSE06, in a search of many sites, shapes and spins in our DFT code, in which this charge is stable for some Fermi levels. That leaves out states whose carrier spreads into the host's bands. Such a search misses a lower form in about 4% of cases. r²SCAN relaxed that start, and moved the light atom (S#1) by ±0.02 Å along three axes. The other force constants began as the perfect supercell's in r²SCAN, with guessed springs for new bonds. Those that a local mode needs were then calculated, by further moves along it, until at least 95% of it lay along calculated moves. That analysis is by our own code. To compare methods, the GGAs PBEsol and RPBE were each set to relax the defect in that cell, and to move one light atom there along its stiffest axis. All keep that one lattice. Each method's own would change its values. There is no dispersion term, spin–orbit coupling, temperature or zero-point expansion of the lattice.", "lab_check": "For modes of heavier atoms, r²SCAN passed a check against 45 measured lines in semiconductors, with none in an oxide. It found no mode for one. Its harmonic values of the rest were 2.0% off on average and 9% at worst, and its changes between defects in one host were 8% off, with the right sign in 269 of the 270 that were over 3%. HSE06 was about 2% off, and PBEsol and RPBE 3 to 4% too low. Over both H and heavier atoms, 45 isotope shifts were 4.6% off. Most of the measured lines were read in abstracts, reviews and tables, and no mode in a gap of the host's bands was among them.", "known_error": "No larger cell was tried in this host. In silicon, a cell of this size with this k-mesh mostly gave wavenumbers up to 3% lower than one of 216 sites, and another structure for H beside Pt or Ag. Harder PAW files at 950 eV changed 115 defects' modes by 0.5% on average and 7% at most. Moving every atom changed three defects' by at most 0.2%. A mode near a band's edge can count as local in one cell and not in another, and one can be missed if it's weakly localised, above all in a gap, or if it lies mostly on a displaced neighbour. Under 1,000 cm⁻¹ HSE06's values, which come from its forces, are now and then rough. ", "definitions": "A local mode here lies outside the perfect crystal's phonon bands (over 1% above their top, or in a gap and 2.5% clear of them), and has at least 30% of its kinetic energy on the light atoms and their neighbours. The defect's other atoms may have modes of their own, which are given apart, and only where they were calculated and lie over 2% above the bands. The point group is that of the atoms within about 3 Å of the defect, to 0.05 Å. Modes that it makes degenerate are given as one, at their mean, since the cell's shape and its k-points can split them, and can lower the point group too. Wavenumbers are harmonic unless they're called anharmonic, and are for each element's commonest isotope. Whether a mode shows in infrared absorption or Raman scattering isn't calculated. A light atom's force constants and own wavenumbers are with every other atom held, along its three principal axes, and aren't lines of a spectrum. Its quartiles are those of the wavenumbers among which its kinetic energy along that axis is shared once all atoms move. Inside the host's bands these are rough, since they rest mostly on the perfect crystal's force constants, and are no sharp lines. A small v is a vacancy.", "notes": ["The perfect host's force constants were calculated with the PAW file Ge_d_GW in place of Ge_d.", "A light atom's bond is 1.8% off that of the search, whose cell had 216 sites, so this cell may be too small for it.", "In a cell of 64 sites with one k-point the highest compared wavenumber moved by +15%, so the methods aren't compared there, and HSE06 wasn't run.", "Its values may then still depend on the cell's size and the k-points."], "structure_in_r²SCAN": {"shape": "One S lies on a 4-fold site of Si, with 4 Ge at 2.52 Å.", "point_group": "Td", "atoms_Å": {"S#1": "0.000 0.000 0.000", "Ge#2": "1.458 -1.458 1.457", "Ge#3": "1.457 1.458 -1.458", "Ge#4": "-1.458 -1.456 -1.458", "Ge#5": "-1.458 1.458 1.457"}, "largest_force_left_eV/Å": 0.004}, "electrons_in_r²SCAN": {"net_spin_μB": 0, "least_gap_within_one_spin_at_the_k_point_eV": 0.58, "energies_of_other_net_spins_above_it_unrelaxed_eV": {"2 μB": 0.54}}, "top_of_the_host's_phonon_bands_in_r²SCAN": "416 cm⁻¹, from the force constants of a perfect cell of 216 sites.", "local_modes": "In r²SCAN none was found about S#1, whose motion is shared among the host's own modes, or only weakly localised.", "light_atoms_in_r²SCAN": [{"atom": "S#1", "neighbours_Å": {"Ge#3": 2.524, "Ge#4": 2.524, "Ge#2": 2.525, "Ge#5": 2.525}, "principal_axes": [{"axis": "-0.93 0.31 -0.18", "force_constant_eV/Å²": 3.91, "own_wavenumber_cm⁻¹": 182, "quartiles_cm⁻¹": [170, 180, 200]}, {"axis": "0.35 0.68 -0.64", "force_constant_eV/Å²": 3.89, "own_wavenumber_cm⁻¹": 182, "quartiles_cm⁻¹": [170, 180, 200]}, {"axis": "0.08 0.66 0.75", "force_constant_eV/Å²": 3.86, "own_wavenumber_cm⁻¹": 181, "quartiles_cm⁻¹": [170, 180, 200]}]}], "own_wavenumber_of_S#1_along_its_stiffest_axis": {"by_method_cm⁻¹": {"r²SCAN": 182, "PBEsol": 188, "RPBE": 190}, "methods'_range_as_%_of_their_mean": 4.1}, "bonds_by_method_Å": {"mean from S#1 to Ge#3, Ge#4, Ge#2 and Ge#5": {"r²SCAN": 2.524, "PBEsol": 2.515, "RPBE": 2.521}}, "host_crystal": {"primitive_cell_Å": ["2.7734 -2.7734 0.0000", "-2.7734 0.0000 -2.7734", "2.7734 2.7734 0.0000"], "supercell_matrices": {"64 sites": [[2, 4, 2], [2, 0, 2], [2, 0, -2]]}}, "run_times": ["r²SCAN relaxation, force constants and local modes, in VASP, in the small cell, on a 2×2×2 k-mesh (64 atoms): 1,846 s on 32 vCPUs (Intel Xeon).", "r²SCAN relaxation and displacements, in VASP, in the small cell (64 atoms): 857 s on 16 vCPUs (AMD EPYC).", "PBEsol relaxation and displacements, in VASP, in the small cell, on a 2×2×2 k-mesh (64 atoms): 410 s on 32 vCPUs (Intel Xeon).", "RPBE relaxation and displacements, in VASP, in the small cell, on a 2×2×2 k-mesh (64 atoms): 727 s on 32 vCPUs (AMD EPYC).", "r²SCAN single point at another spin, in VASP, in the small cell, on a 2×2×2 k-mesh (64 atoms): 398 s on 32 vCPUs (AMD EPYC)."]}